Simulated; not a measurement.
{"material": "Ima2 Sr₂In₂O₅(100) on I-42d ZnSiAs₂(101)", "family": "junctions of semiconductors and insulators", "design": {"substrate": "ZnSiAs2", "film": "Sr2In2O5", "fit": 1}, "method": "One abrupt interface between two stoichiometric slabs in vacuum, at 0 K, with the film strained to the substrate. Indices are on the axes of each space group's standard setting. Each crystal was relaxed beforehand in r²SCAN+rVV10 in VASP. The learned potential PET-MAD ranked its faces and endings, and with D3 chose the arrangement, and but for magnetic metals and some other magnets set the film's thinning and inner displacements and each slab's far face, which DFT holds as they are. r²SCAN+rVV10 in our DFT code (PAW, 480 eV, dipole correction) relaxed up to 6 Å on each side of the interface, and the same atoms of each slab alone, for up to three pairs of endings. The values are those of the pair with the highest work of separation less the cost of its two cuts, which is the potential's less what the bare slabs gain in DFT. That pair's bare film is then compared, by its shape, with a table, made once beforehand, of the substrates that this library's calculations relaxed for the same cut of its face. Here the most like of them lies clearly above the lowest in a cell that tiles this one, of those with no more paired anions. So the film is also started from that lowest slab, strained to fit, and relaxed and run in the same way as the search's. It ends 0.21 J/m² lower, so the work of separation, the film's bare levels and the dipole are that film's. The field that carries the film's band edges to the interface in the joined cell is still fitted with the search's own film. Band edges are those of the unstrained bulk crystals in HSE06, plus any spin–orbit shift, lined up by the atoms' potentials in each slab's middle, and followed to the interface along any field there. The spin–orbit shifts of ZnSiAs₂ and Sr₂In₂O₅ are from r²SCAN in VASP. For Sr₂In₂O₅, VASP's first run ended with a residual of over 0.02 in its density, so the shifts are a second's, which left the kinetic energy's density unmixed.", "check_against_measurements": {"summary": "The valence offsets were compared with published measurements on 103 pairs, whatever face was measured, and the conduction offsets on 40, many of them derived from measured gaps. They were 0.91 and 0.93 eV off (root mean square). Half of the valence offsets were within 0.38 eV, but 19 missed by over 1 eV, and the worst by 3.9 eV. Sorted afterwards, those with a face that is said to be made neutral by a partly filled plane, or with a warning of a field, did no better than predicting no change, and those with a gap of over 6 eV were about 1.2 eV off. The work and the dipole are unchecked. About a fifth of the library was added after this comparison: most of its magnets, ordered alloys and semimetals, every crystal of over 24 atoms, and those with Pr, Nd or a noble gas.", "properties": {"valence offset": {"bar": "missed, with a mean error in a change of 0.92 eV, against a bar of 0.35 and 1.76 for predicting no change", "least_change_taken_as_resolved": "0.95 eV"}, "conduction offset": {"bar": "missed, with a mean error in a change of 0.70 eV, against a bar of 0.35 and 1.42 for predicting no change", "least_change_taken_as_resolved": "0.95 eV"}}}, "known_limit": "Our DFT code often warns that a k-mesh, which is shifted off Γ, lacks the crystal's symmetry. For 107 bulk crystals with that warning, the HSE06 gaps were within 0.1 eV of VASP's. Its effect on the slabs is untested.", "warnings": ["Nothing tests how far the two crystals would react in time, or whether this interface could be grown. Other faces, endings or oxygen contents can give very different values."], "caution": "Some of these results are doubtful; see the notes after them.", "substrate": {"formula": "ZnSiAs2", "space_group": "I-42d", "lattice_lengths_A": [5.592, 5.592, 10.902], "face": "(101)", "cells_in_the_ending": 2, "outer_planes_before_relaxing": "Zn, As at 0.6 Å, Zn at 1.2 Å, As₂ at 1.9 Å", "on_the_relaxed_bare_face": "each element's outermost atom lies at a depth of 0.0 Å for As, 0.5 Å for Zn and 2.0 Å for Si", "hse06_gap_eV": 1.69, "r2scan_rvv10_gap_without_spin_orbit_coupling_eV": 1.37, "spin_orbit_coupling_included": true, "bare_ionisation_energy_eV": 5.19, "bare_electron_affinity_eV": 3.5}, "film": {"formula": "Sr2In2O5", "space_group": "Ima2", "lattice_lengths_A": [15.853, 6.059, 5.819], "face": "(100)", "cells_in_the_ending": 1, "outer_planes_before_relaxing": "InO, O₂ at 1.8 Å, Sr₂ at 2.3 Å (the cut goes through a plane of In₂O₂, and leaves it partly filled, with InO)", "on_the_relaxed_bare_face": "each element's outermost atom lies at a depth of 0.0 Å for Sr, 0.4 Å for O and 1.5 Å for In", "note": "The lattice lengths are the unstrained crystal's, and the bare levels the strained film's.", "hse06_gap_eV": 2.3, "r2scan_rvv10_gap_without_spin_orbit_coupling_eV": 1.4, "spin_orbit_coupling_included": true, "bare_ionisation_energy_eV": 4.3, "bare_electron_affinity_eV": 2.0}, "fit": "2 cells of Sr₂In₂O₅(100) on 2 of ZnSiAs₂(101), with [001] along [010], in 68.5 Å² and 188 atoms; the film is strained by +1.1% and −3.9% in the plane and +1.4% along its normal", "values": {"valence_offset_eV": -0.61, "conduction_offset_eV": -0.01, "work_of_separation_J_per_m2": 1.16, "shortest_distance_across_A": 1.6, "interface_dipole_eV": -1.5, "alignment": "between types I and II, as the two conduction edges are nearly level"}, "standard_errors": {}, "definitions": {"valence_offset_eV": "The film's valence edge less the substrate's.", "conduction_offset_eV": "The film's conduction edge less the substrate's.", "work_of_separation_J_per_m2": "The energy to part the interface into two relaxed slabs, with the film still strained.", "shortest_distance_across_A": "The shortest distance between an atom of the substrate and one of the film.", "interface_dipole_eV": "How far joining raises the film's levels against the substrate's, from where a common vacuum level puts them."}, "search": ["the learned potential PET-MAD, with D3's dispersion, relaxed 32 placings, and has a work of separation of 1.40 J/m² for this one, against its own bare slabs", "ZnSiAs₂(101) is made neutral by a partly filled outer plane, and ends, before relaxing and in 2 cells of its face, in Zn, As at 0.6 Å, Zn at 1.2 Å, As₂ at 1.9 Å", "Sr₂In₂O₅ ends, before relaxing and in one cell of its face, in InO, O₂ at 1.8 Å, Sr₂ at 2.3 Å (the cut goes through a plane of In₂O₂, and leaves it partly filled, with InO)"], "other_endings": [], "bonding": "shortest distance across 1.60 Å (O–Si, the film's atom first); contacts within 1.17 times their covalent radii and 0.7 Å of both atoms' shortest: O–Si 1.5 per nm² at 1.60 Å, O–As 1.5 per nm² at 1.78 Å, O–Zn 1.5 per nm² at 1.80 Å, In–Zn 1.5 per nm² at 2.57 Å, In–As 2.9 per nm² at 2.66–2.71 Å", "structure": {"cell_A": [[5.592, 0.0, 0.0], [0.0, 12.252, 0.0], [0.0, 0.0, 64.0]], "symbols": "Zn As Zn As As Si Si As As Si Si As As Zn Zn As As Zn Zn As As Si Si As As Si Si As As Zn Zn As As Zn Zn As As Si Si As As Si Si As As Zn Zn As As Zn Zn As As Si Si As As Si Si As As Zn Zn As As Zn Zn As As Si Si As As Si Si As As Zn As Zn In O O O Sr Sr O O In In O O Sr Sr O O In In O O O O Sr Sr O O In In O O Sr Sr O O In In O O O O Sr Sr O O In In O O Sr Sr O O In O In O O O Sr Sr O O In In O O Sr Sr O O In In O O O O Sr Sr O O In In O O Sr Sr O O In In O O O O Sr Sr O O In In O O Sr Sr O O In O", "substrate_atoms": 80, "positions_from_the_learned_potential_A": [[0.09, 0.06, 7.47], [1.81, 1.49, 6.95], [0.43, 3.08, 8.18], [4.02, 11.01, 8.44], [1.57, 5.23, 8.35], [2.78, 0.74, 8.97], [0.32, 6.82, 9.49], [1.38, 8.84, 9.4], [4.14, 2.59, 9.64], [5.56, 10.58, 10.23], [2.82, 4.46, 10.21], [1.4, 0.14, 10.82], [4.14, 6.33, 10.86], [0.02, 2.03, 11.5], [2.72, 8.25, 11.44], [4.25, 10.02, 12.12], [1.48, 3.9, 12.1], [2.8, 11.87, 12.73], [5.59, 5.75, 12.73], [4.19, 1.5, 13.41], [1.4, 7.63, 13.41], [2.8, 3.32, 13.97], [5.59, 9.45, 13.97], [1.33, 11.3, 14.59], [4.12, 5.17, 14.59], [5.59, 0.9, 15.21], [2.8, 7.02, 15.21], [1.4, 2.71, 15.77], [4.19, 8.84, 15.77], [5.59, 4.6, 16.46], [2.8, 10.72, 16.46], [4.26, 0.32, 17.08], [1.47, 6.45, 17.08], [2.8, 2.17, 17.7], [5.59, 8.3, 17.7], [4.19, 4.05, 18.39], [1.4, 10.18, 18.39], [2.8, 5.87, 18.95], [5.59, 12.0, 18.95], [1.33, 1.6, 19.57], [4.12, 7.72, 19.57], [5.59, 3.45, 20.19], [2.8, 9.57, 20.19], [1.4, 5.27, 20.75], [4.19, 11.39, 20.75], [5.59, 7.15, 21.43], [2.8, 1.02, 21.43], [4.26, 2.87, 22.06], [1.47, 9.0, 22.06], [2.8, 4.72, 22.68], [5.59, 10.85, 22.68], [4.19, 6.61, 23.36], [1.4, 0.48, 23.36], [2.8, 8.42, 23.92], [5.59, 2.3, 23.92], [1.33, 4.15, 24.54], [4.12, 10.27, 24.54], [5.59, 6.0, 25.17], [2.8, 12.13, 25.17], [1.4, 7.82, 25.72], [4.19, 1.69, 25.72], [0.04, 9.72, 26.36], [2.77, 3.56, 26.4], [4.25, 5.38, 27.02], [1.48, 11.57, 27.07], [2.81, 7.23, 27.59], [0.01, 1.18, 27.65], [4.18, 9.15, 28.23], [1.42, 3.04, 28.35], [2.84, 10.96, 28.91], [5.5, 4.77, 28.93], [1.29, 6.65, 29.39], [4.1, 0.63, 29.52], [5.58, 8.53, 29.99], [2.64, 2.37, 30.27], [1.42, 10.33, 30.73], [4.28, 4.06, 30.88], [2.76, 5.91, 31.19], [4.16, 7.85, 31.73], [2.72, 9.47, 32.6], [0.26, 11.36, 56.73], [0.3, 9.49, 57.05], [0.29, 6.23, 55.03], [3.23, 8.3, 54.84], [3.05, 5.99, 54.35], [0.17, 8.68, 54.68], [1.65, 10.36, 53.0], [4.45, 10.36, 52.96], [0.25, 5.72, 52.65], [3.05, 8.79, 52.81], [1.62, 7.26, 52.46], [4.4, 7.17, 52.36], [2.99, 11.63, 51.01], [0.2, 8.91, 51.01], [0.43, 11.34, 50.51], [3.22, 9.2, 50.51], [2.82, 8.35, 48.71], [0.03, 6.06, 48.71], [0.72, 8.05, 48.71], [3.52, 6.37, 48.71], [3.23, 9.2, 46.91], [0.43, 11.34, 46.92], [0.2, 8.91, 46.42], [2.99, 11.63, 46.42], [4.41, 7.18, 44.95], [1.61, 7.24, 44.96], [3.03, 8.74, 44.69], [0.24, 5.68, 44.69], [4.41, 10.3, 44.43], [1.62, 10.24, 44.43], [0.2, 8.57, 42.97], [2.99, 5.85, 42.97], [3.23, 8.27, 42.47], [0.43, 6.14, 42.47], [0.03, 11.41, 40.67], [2.82, 9.13, 40.68], [3.52, 11.11, 40.68], [0.72, 9.43, 40.68], [0.43, 6.14, 38.88], [3.22, 8.28, 38.88], [3.0, 5.85, 38.38], [0.14, 8.49, 38.45], [1.47, 10.05, 37.12], [4.33, 10.43, 36.47], [0.29, 5.64, 36.63], [3.0, 8.78, 36.55], [1.74, 7.1, 36.16], [4.52, 7.32, 36.4], [3.24, 0.04, 34.63], [0.24, 8.85, 34.95], [5.47, 0.25, 33.53], [2.49, 9.74, 34.37], [0.75, 5.53, 32.74], [5.3, 7.39, 33.02], [0.26, 5.24, 56.73], [0.3, 3.36, 57.05], [0.29, 0.1, 55.03], [3.23, 2.18, 54.84], [3.05, 12.11, 54.35], [0.17, 2.55, 54.68], [1.65, 4.23, 53.0], [4.45, 4.23, 52.96], [0.25, 11.85, 52.65], [3.05, 2.66, 52.81], [1.62, 1.13, 52.46], [4.4, 1.05, 52.36], [2.99, 5.5, 51.01], [0.2, 2.78, 51.01], [0.43, 5.21, 50.51], [3.22, 3.08, 50.51], [2.82, 2.22, 48.71], [0.03, 12.19, 48.71], [0.72, 1.92, 48.71], [3.52, 0.24, 48.71], [3.23, 3.08, 46.91], [0.43, 5.21, 46.92], [0.2, 2.78, 46.42], [2.99, 5.51, 46.42], [4.41, 1.06, 44.95], [1.61, 1.11, 44.96], [3.03, 2.61, 44.69], [0.24, 11.8, 44.69], [4.41, 4.18, 44.43], [1.62, 4.12, 44.43], [0.2, 2.44, 42.97], [2.99, 11.97, 42.97], [3.23, 2.15, 42.47], [0.43, 0.01, 42.47], [0.03, 5.29, 40.67], [2.82, 3.0, 40.68], [3.52, 4.98, 40.68], [0.72, 3.31, 40.68], [0.43, 0.01, 38.88], [3.22, 2.15, 38.88], [3.04, 11.97, 38.32], [0.21, 2.5, 38.36], [1.62, 4.07, 37.01], [4.36, 4.28, 37.05], [0.3, 11.75, 36.8], [3.08, 2.61, 36.68], [1.78, 0.88, 36.42], [4.6, 1.13, 36.49], [3.23, 5.2, 34.94], [0.38, 2.43, 34.71], [0.09, 4.89, 34.53], [3.01, 2.76, 34.57], [0.16, 0.33, 31.57], [1.71, 1.8, 31.44]], "relaxed_positions_A": [[0.09, 0.06, 7.47], [1.81, 1.49, 6.95], [0.43, 3.08, 8.18], [4.02, 11.01, 8.44], [1.57, 5.23, 8.35], [2.78, 0.74, 8.97], [0.32, 6.82, 9.49], [1.38, 8.84, 9.4], [4.14, 2.59, 9.64], [5.56, 10.58, 10.23], [2.82, 4.46, 10.21], [1.4, 0.14, 10.82], [4.14, 6.33, 10.86], [0.02, 2.03, 11.5], [2.72, 8.25, 11.44], [4.25, 10.02, 12.12], [1.48, 3.9, 12.1], [2.8, 11.87, 12.73], [5.59, 5.75, 12.73], [4.19, 1.5, 13.41], [1.4, 7.63, 13.41], [2.8, 3.32, 13.97], [5.59, 9.45, 13.97], [1.33, 11.3, 14.59], [4.12, 5.17, 14.59], [5.59, 0.9, 15.21], [2.8, 7.02, 15.21], [1.4, 2.71, 15.77], [4.19, 8.84, 15.77], [5.59, 4.6, 16.46], [2.8, 10.72, 16.46], [4.26, 0.32, 17.08], [1.47, 6.45, 17.08], [2.8, 2.17, 17.7], [5.59, 8.3, 17.7], [4.19, 4.05, 18.39], [1.4, 10.18, 18.39], [2.8, 5.87, 18.95], [5.59, 12.0, 18.95], [1.33, 1.6, 19.57], [4.12, 7.72, 19.57], [5.59, 3.45, 20.19], [2.8, 9.57, 20.19], [1.4, 5.27, 20.75], [4.19, 11.39, 20.75], [5.59, 7.15, 21.43], [2.8, 1.02, 21.43], [4.26, 2.87, 22.06], [1.47, 9.0, 22.06], [2.8, 4.72, 22.68], [5.59, 10.85, 22.68], [4.19, 6.61, 23.36], [1.4, 0.48, 23.36], [2.8, 8.42, 23.92], [5.59, 2.3, 23.92], [1.33, 4.15, 24.54], [4.12, 10.27, 24.54], [5.59, 6.0, 25.17], [2.8, 12.13, 25.17], [1.4, 7.82, 25.72], [4.19, 1.69, 25.72], [0.04, 9.73, 26.37], [2.78, 3.56, 26.4], [4.25, 5.38, 27.02], [1.48, 11.57, 27.07], [2.81, 7.23, 27.59], [0.02, 1.19, 27.67], [4.18, 9.15, 28.24], [1.42, 3.06, 28.35], [2.84, 10.96, 28.92], [5.51, 4.78, 28.93], [1.3, 6.66, 29.39], [4.1, 0.63, 29.53], [5.58, 8.53, 30.0], [2.65, 2.38, 30.26], [1.42, 10.33, 30.72], [4.29, 4.07, 30.88], [2.76, 5.92, 31.2], [4.17, 7.87, 31.74], [2.71, 9.47, 32.62], [0.27, 11.36, 56.74], [0.3, 9.49, 57.05], [0.29, 6.22, 55.03], [3.23, 8.3, 54.84], [3.05, 5.98, 54.35], [0.17, 8.67, 54.68], [1.65, 10.36, 53.01], [4.45, 10.35, 52.97], [0.25, 5.72, 52.65], [3.05, 8.78, 52.82], [1.63, 7.26, 52.47], [4.4, 7.17, 52.37], [2.99, 11.63, 51.01], [0.2, 8.91, 51.01], [0.43, 11.34, 50.51], [3.22, 9.2, 50.51], [2.82, 8.35, 48.72], [0.03, 6.06, 48.72], [0.72, 8.04, 48.72], [3.52, 6.37, 48.72], [3.23, 9.2, 46.92], [0.43, 11.34, 46.92], [0.2, 8.9, 46.42], [2.99, 11.63, 46.42], [4.41, 7.18, 44.96], [1.62, 7.23, 44.96], [3.04, 8.74, 44.7], [0.24, 5.67, 44.7], [4.41, 10.3, 44.44], [1.62, 10.24, 44.44], [0.2, 8.56, 42.97], [2.99, 5.84, 42.97], [3.23, 8.27, 42.48], [0.43, 6.14, 42.48], [0.03, 11.41, 40.68], [2.83, 9.12, 40.68], [3.52, 11.11, 40.68], [0.73, 9.43, 40.68], [0.43, 6.14, 38.88], [3.23, 8.27, 38.88], [2.99, 5.85, 38.39], [0.14, 8.48, 38.46], [1.47, 10.05, 37.14], [4.33, 10.44, 36.47], [0.29, 5.64, 36.63], [2.99, 8.78, 36.55], [1.74, 7.1, 36.15], [4.52, 7.33, 36.42], [3.25, 0.03, 34.64], [0.23, 8.84, 34.94], [5.48, 0.26, 33.54], [2.49, 9.73, 34.39], [0.75, 5.51, 32.75], [5.31, 7.37, 33.02], [0.27, 5.23, 56.74], [0.3, 3.36, 57.05], [0.29, 0.1, 55.03], [3.23, 2.17, 54.84], [3.05, 12.11, 54.35], [0.17, 2.55, 54.68], [1.65, 4.23, 53.01], [4.45, 4.23, 52.97], [0.25, 11.85, 52.65], [3.05, 2.66, 52.82], [1.63, 1.13, 52.47], [4.4, 1.05, 52.37], [2.99, 5.5, 51.01], [0.2, 2.78, 51.01], [0.43, 5.21, 50.51], [3.22, 3.07, 50.51], [2.82, 2.22, 48.72], [0.03, 12.19, 48.72], [0.72, 1.92, 48.72], [3.52, 0.24, 48.72], [3.23, 3.07, 46.92], [0.43, 5.21, 46.92], [0.2, 2.78, 46.42], [2.99, 5.5, 46.42], [4.41, 1.05, 44.96], [1.62, 1.11, 44.96], [3.04, 2.61, 44.7], [0.24, 11.8, 44.7], [4.41, 4.17, 44.44], [1.62, 4.11, 44.44], [0.2, 2.44, 42.97], [2.99, 11.97, 42.97], [3.23, 2.15, 42.48], [0.43, 0.01, 42.48], [0.03, 5.29, 40.68], [2.83, 3.0, 40.68], [3.52, 4.98, 40.68], [0.73, 3.3, 40.68], [0.43, 0.01, 38.88], [3.23, 2.15, 38.88], [3.04, 11.96, 38.34], [0.2, 2.5, 38.38], [1.61, 4.06, 37.02], [4.36, 4.28, 37.06], [0.3, 11.75, 36.81], [3.08, 2.61, 36.69], [1.78, 0.87, 36.42], [4.61, 1.13, 36.5], [3.22, 5.2, 34.94], [0.4, 2.43, 34.74], [0.08, 4.88, 34.54], [3.0, 2.77, 34.58], [0.18, 0.33, 31.58], [1.71, 1.82, 31.43]], "largest_force_eV_per_A": 0.021}, "notes_on_the_results": {"warnings": ["ZnSiAs₂'s bare levels, and so the dipole, are those of its partly filled plane, and may be far from a real surface's. So may the line-up, where the crystals hardly bond.", "The slab of Sr₂In₂O₅ carries a field, by which its levels are put 0.21 eV lower at the interface than in its middle. The values are less sure for that.", "Alone, the slab of Sr₂In₂O₅ has states deep in its gap, as a face that isn't fully reconstructed does. Its bare levels, the dipole and the work may therefore be far from a real surface's, and so may the line-up where the crystals hardly bond.", "The joined cell has next to no gap in r²SCAN, so the offsets depend on how the states there are filled.", "The joined cell has rearranged, moving an atom of O in Sr₂In₂O₅ by 1.6 Å, and another search could end elsewhere.", "Alone, the slab of Sr₂In₂O₅ has rearranged, moving an atom of In by 3.4 Å. Its bare levels are that slab's, and the work is measured against it.", "The joined cell is the search's own, and wasn't started again from the lower bare film, so it may not be the lowest. A lower one would have a higher work, and could have another line-up and dipole.", "The comparison with measurements had each search's own bare slabs and joined cell, so it doesn't test a work that is found this way."]}, "run_times": ["structure search with the learned potential PET-MAD and D3 (188 atoms): 552 s on 16 vCPUs (AMD EPYC).", "r²SCAN+rVV10 potentials and edges of a bulk crystal in our DFT code, 2 runs (8 to 18 atoms): 8 to 13 s each on 16 vCPUs (AMD EPYC).", "HSE06 band edges of a bulk crystal in our DFT code (8 atoms): 18 s on 16 vCPUs (Intel Xeon).", "HSE06 band edges of a bulk crystal in our DFT code (18 atoms): 15 s on 60 vCPUs (AMD EPYC).", "r²SCAN+rVV10 relaxation of a slab in our DFT code, 3 runs (80 to 188 atoms): 99 to 1,579 s each on 16 vCPUs (Intel Xeon).", "r²SCAN+rVV10 single point of a slab in our DFT code, 3 runs (80 to 188 atoms): 71 to 534 s each on 16 vCPUs (Intel Xeon).", "r²SCAN+rVV10 relaxation of the film that starts from the table's slab in our DFT code (108 atoms): 242 s on 16 vCPUs (Intel Xeon).", "r²SCAN+rVV10 single point of the film that starts from the table's slab in our DFT code (108 atoms): 116 s on 16 vCPUs (Intel Xeon).", "HSE06 band edges of ZnSiAs₂, at listed points and over the zone, in our DFT code (8 atoms): 16 s on 16 vCPUs (AMD EPYC).", "HSE06 band edges of Sr₂In₂O₅, at listed points and over the zone, in our DFT code (18 atoms): 29 s on 16 vCPUs (Intel Xeon)."]}